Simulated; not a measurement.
{"formula": "SrThI6", "space_group": "C2/c", "property": "Bader charges", "method": {"name": "r²SCAN+rVV10, with Bader's analysis of the density", "program": "our DFT code", "known_error": "In our tests on over 100 crystals, our DFT code's and VASP's mean charges of an element differed by 0.01 e in the median, and by about 0.3 e at most, in perchlorates, where our DFT code's match a calculation with all the electrons."}, "notes": ["A Bader charge is not an oxidation state: in a salt it's usually smaller, and in an alloy it also counts how the atoms share the space.", "Our own script averages the atoms' charges, and gives any maximum of the density on a bond between two like atoms of a non-metal or metalloid to those atoms.", "The values leave out spin–orbit coupling.", "The remaining notes are on the crystal's structure and ground state.", "The gap of a halide in r²SCAN+rVV10 is typically 25 to 35% too narrow, by our tests.", "With spin–orbit coupling a gap in r²SCAN+rVV10 is usually too narrow, so it needn't be nearer the real one than the gap without."], "values": {"mean_charges_e": {"Sr": 1.54, "Th": 2.25, "I": -0.63}, "mean_basin_volumes_Å3": {"Sr": 20.3, "Th": 22.9, "I": 54.5}}, "structure": {"cell": {"a": 7.92, "b": 13.636, "c": 14.251, "beta": 100.74}, "sites": [["Sr", "4e", 0, 0.0825, 0.25], ["Th", "4e", 0, 0.4164, 0.25], ["I", "8f", 0.1181, 0.259, 0.1212], ["I", "8f", 0.1127, 0.4221, 0.6243], ["I", "8f", 0.1407, 0.086, 0.6213]], "relaxed_in": "r²SCAN+rVV10", "starting_structure": "a guess, made by putting other elements into another crystal's structure, and relaxing or resizing it with learned potentials"}, "ground_state": {"method": "r²SCAN+rVV10", "program": "our DFT code", "energy_above_hull_meV_per_atom": 21, "magnetic_order": "none"}, "notes_on_the_results": {"notes": ["The basins leave out 2% of the cell, where the density is under 0.001 electrons per bohr³."]}, "run_times": {"this_property": ["Our DFT code, r²SCAN+rVV10 single point with Bader charges (16 atoms, 60 k-points): 28 s on 16 vCPUs (Intel Xeon)."]}}